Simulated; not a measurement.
{"property": "local vibrational modes of a defect", "host": "zircon, ZrSiO₄", "formula": "ZrSiO4", "defect": "a vacancy of O paired with an interstitial H", "symbol": "v_O–H_i", "charge": "-1", "space_group_of_the_host": "I4_1/amd", "series": ["Local modes of an interstitial H paired with another defect, in zircon, ZrSiO₄", "Local modes of v_O–H_i in zircon, ZrSiO₄, by charge", "Local modes of v_O–H_i(-1) across hosts"], "method": "Every value is calculated by DFT, and not measured, in the plane-wave PAW program VASP 6.6.1, and is in the meta-GGA r²SCAN unless it's under another method's name. The cell has 96 sites, on the lattice of r²SCAN in our DFT code, with one mean-value k-point, a cutoff of 500 eV and the PAW files H_GW, O_GW_new, Si and Zr_sv_GW. Its charge has a uniform background, and its forces no correction for that. Each run began with a rough one in PBEsol, from neutral atoms, whose mismatch in charge can set off a BRMIX warning there. The form and spin that it starts from were the lowest at this charge in HSE06, in a search of many sites, shapes and spins in our DFT code, on an earlier build, in which this charge is stable for some Fermi levels. That leaves out states whose carrier spreads into the host's bands. Such a search misses a lower form in about 4% of cases. r²SCAN relaxed that start, and moved the light atom (H#1) by ±0.02 Å along three axes. The other force constants began as the perfect supercell's in r²SCAN, with guessed springs for new bonds. Those that a local mode needs were then calculated, by further moves along it, until at least 95% of it lay along calculated moves. That analysis is by our own code. To compare methods, the screened hybrid HSE06 and the GGAs PBEsol and RPBE were each set to relax the defect in that cell, and to move it there along the highest of those modes, up to three (only the highest of a degenerate set), allowing for a small change in their shape. All keep that one lattice. Each method's own would change its values. There is no dispersion term, spin–orbit coupling, temperature or zero-point expansion of the lattice.", "lab_check": "For modes of H, r²SCAN passed a check against 43 measured lines, mostly stretches, in Si, Ge, III–V and II–VI compounds and oxides. Taking the anharmonic fundamental where one is given, it was 3.3% off on average and 12% at worst, and its changes between defects in one host were 15% off, with the right sign in all 61 that were over 3%. Ten of those stretches have only a harmonic value, which was 5% too high on average. With the same anharmonic shifts, HSE06 was about 4% off (mostly too high), PBEsol 6% (mostly too low) and RPBE 3%. Over both H and heavier atoms, 45 isotope shifts were 4.6% off. Most of the measured lines were read in abstracts, reviews and tables, and no mode in a gap of the host's bands was among them.", "known_error": "In 95 defects in oxides, nitrides and other crystals with wide gaps, a cell of about twice this size changed local modes by 0.5% on average and 2.6% at most, but for one that relaxed otherwise. A 2×2×2 k-mesh changed those of about 120 defects by 0.2% on average and 3% at most. Harder PAW files at 950 eV changed 115 defects' modes by 0.5% on average and 7% at most. Moving every atom changed three defects' by at most 0.2%. A mode near a band's edge can count as local in one cell and not in another, and one can be missed if it's weakly localised, above all in a gap, or if it lies mostly on a displaced neighbour. Under 1,000 cm⁻¹ HSE06's values, which come from its forces, are now and then rough. ", "definitions": "A local mode here lies outside the perfect crystal's phonon bands (over 1% above their top, or in a gap and 2.5% clear of them), and has at least 30% of its kinetic energy on the light atoms and their neighbours. The defect's other atoms may have modes of their own, which are given apart, and only where they were calculated and lie over 2% above the bands. The point group is that of the atoms within about 3 Å of the defect, to 0.05 Å. Modes that it makes degenerate are given as one, at their mean, since the cell's shape and its k-points can split them, and can lower the point group too. Wavenumbers are harmonic unless they're called anharmonic, and are for each element's commonest isotope. Whether a mode shows in infrared absorption or Raman scattering isn't calculated. A light atom's force constants and own wavenumbers are with every other atom held, along its three principal axes, and aren't lines of a spectrum. Its quartiles are those of the wavenumbers among which its kinetic energy along that axis is shared once all atoms move. Inside the host's bands these are rough, since they rest mostly on the perfect crystal's force constants, and are no sharp lines. A small v is a vacancy.", "structure_in_r²SCAN": {"shape": "One H lies between the sites, with 2 Zr at 1.93 to 2.06 Å, 1 Si at 2.19 Å and 2 O at 2.19 to 2.21 Å. A 3-fold site of O is empty, 1.10 Å from the H.", "point_group": "C1", "atoms_Å": {"H#1": "0.000 0.000 0.000", "Zr#2": "-1.694 0.897 -0.232", "Zr#3": "1.321 0.849 1.330", "O#4": "1.491 -1.270 0.983", "Si#5": "1.057 1.042 -1.617", "O#6": "-0.730 1.054 1.798", "O#7": "-2.031 -1.205 0.248"}, "largest_force_left_eV/Å": 0.008}, "electrons_in_r²SCAN": {"net_spin_μB": 0, "least_gap_within_one_spin_at_the_k_point_eV": 1.97, "energies_of_other_net_spins_above_it_unrelaxed_eV": {"2 μB": 1.52}}, "top_of_the_host's_phonon_bands_in_r²SCAN": "1104 cm⁻¹, from the force constants of a perfect cell of 180 sites. Those lack the long-range field of the longest longitudinal optical waves, which may lie higher, or in a gap. Without that field a gap among the optical bands can also close, and a mode in it then isn't listed.", "local_modes": [{"r²SCAN_wavenumber_cm⁻¹": 1484, "degeneracy": 1, "lies": "34% above the host's phonon bands", "shares_of_its_kinetic_energy": {"H#1": 0.97}, "moves_for_a_longest_of_1": {"H#1": "-0.74 0.63 -0.23"}, "changes_of_bonds_with_those_moves": {"H#1–Zr#2": -0.98, "H#1–Zr#3": 0.37, "H#1–O#4": 1.0, "H#1–Si#5": -0.12, "H#1–O#6": -0.36, "H#1–O#7": -0.3}, "direction_of_H#1's_move": "77° from the c axis", "isotopes_in_r²SCAN": [{"change": "D in place of H at H#1", "no_value": "It then mixes with other modes, or no longer counts as local."}], "by_method_cm⁻¹": {"r²SCAN": 1484, "HSE06": 1515, "PBEsol": 1393, "RPBE": 1455, "r²SCAN with harder PAW files at 950 eV": 1476}, "methods'_range_as_%_of_their_mean": 8.4}, {"r²SCAN_wavenumber_cm⁻¹": 1120, "degeneracy": 1, "lies": "1% above the host's phonon bands, but so near them that the longest longitudinal optical waves, which the cell lacks, may reach it", "shares_of_its_kinetic_energy": {"H#1": 0.63, "O#6": 0.1, "O#7": 0.03}, "moves_for_a_longest_of_1": {"H#1": "-0.16 -0.57 -0.80", "O#6": "-0.08 0.01 0.06", "O#7": "0.01 0.05 -0.03"}, "changes_of_bonds_with_those_moves": {"H#1–Zr#3": 0.86, "H#1–O#4": 0.14, "H#1–Si#5": -0.24, "H#1–O#6": 0.96, "H#1–O#7": -0.38}, "direction_of_H#1's_move": "36° from the c axis", "isotopes_in_r²SCAN": [{"change": "D in place of H at H#1", "no_value": "It then mixes with other modes, or no longer counts as local."}, {"change": "¹⁸O in place of ¹⁶O at O#6", "wavenumber_cm⁻¹": 1115, "shift_cm⁻¹": -5.2}], "by_method_cm⁻¹": {"r²SCAN": 1120, "HSE06": 1125, "PBEsol": 1080, "RPBE": 1096, "r²SCAN with harder PAW files at 950 eV": 1122}, "methods'_range_as_%_of_their_mean": 4.0}], "light_atoms_in_r²SCAN": [{"atom": "H#1", "neighbours_Å": {"Zr#2": 1.931, "Zr#3": 2.058, "O#4": 2.192, "Si#5": 2.195, "O#6": 2.208, "O#7": 2.375}, "principal_axes": [{"axis": "-0.74 0.64 -0.22", "force_constant_eV/Å²": 7.99, "own_wavenumber_cm⁻¹": 1469, "quartiles_cm⁻¹": [1480, 1480, 1480]}, {"axis": "0.19 0.52 0.83", "force_constant_eV/Å²": 4.09, "own_wavenumber_cm⁻¹": 1050, "quartiles_cm⁻¹": [980, 1120, 1120]}, {"axis": "0.64 0.57 -0.50", "force_constant_eV/Å²": 3.03, "own_wavenumber_cm⁻¹": 904, "quartiles_cm⁻¹": [890, 910, 950]}], "harmonic_zero_point_energy_saved_by_D_meV": 61}], "bonds_by_method_Å": {"H#1–Zr#2": {"r²SCAN": 1.931, "HSE06": 1.917, "PBEsol": 1.966, "RPBE": 1.942, "r²SCAN with harder PAW files at 950 eV": 1.931}}, "host_crystal": {"primitive_cell_Å": ["3.3114 3.3114 2.9940", "-3.3114 -3.3114 2.9940", "3.3114 -3.3114 -2.9940"], "supercell_matrices": {"96 sites": [[2, 0, 0], [0, 2, 0], [0, 0, 2]]}}, "run_times": ["r²SCAN relaxation, force constants and local modes, in VASP, in the small cell (96 atoms): 4,389 s on 16 vCPUs (Intel Xeon).", "HSE06 relaxation and displacements, in VASP, in the small cell (96 atoms): 3,402 s on 32 vCPUs (AMD EPYC).", "PBEsol relaxation and displacements, in VASP, in the small cell (96 atoms): 852 s on 16 vCPUs (AMD EPYC).", "RPBE relaxation and displacements, in VASP, in the small cell (96 atoms): 848 s on 16 vCPUs (AMD EPYC).", "r²SCAN relaxation and displacements, in VASP, in the small cell, with harder PAW files at 950 eV (96 atoms): 4,818 s on 16 vCPUs (AMD EPYC).", "r²SCAN single point at another spin, in VASP, in the small cell (96 atoms): 293 s on 16 vCPUs (AMD EPYC)."]}